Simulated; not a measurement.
{"formula": "BaMo3As3", "space_group": "P6_3/m", "property": "orbital make-up of the electronic states", "method": {"name": "r²SCAN, with Löwdin's projections of the states", "program": "our DFT code", "known_error": "In our tests on 61 crystals, our DFT code and VASP agreed within 0.05 eV on a centre and 1 point on a share nine times in ten, but another choice of orbitals often changes a share by 10 to 60% of itself, and typically moves a centre by 0.1 eV, or by 0.3 for an early metal's d and 0.7 for a metal's p."}, "notes": ["Our DFT code projects the states on free atoms' orbitals, made orthogonal by Löwdin's method, and our own script averages over energy, so counts and shares are approximate.", "A shell's centre is the mean energy of the middle 80% of its filled states, over all its element's atoms, and its marks are the means around their 10% and 90% points. Its count includes its share of the bonds, so a formally empty shell has one too.", "Energies are from the Fermi level, and states are counted down to −17 eV. A shell may have gaps between its marks, so its centre is a mean and needn't be a level. Weight in a distant band can pull a mark far out, and the centre too.", "Densities of states are of both spins, and are converged to about 5%, except beside narrow peaks and in dips. Those at the Fermi level are averaged over about 0.1 eV, so beside a steep edge they take in its tail.", "The rest of the states lies in shells that aren't named, such as most elements' outer s, or in no orbital, as between the atoms. Most metals' empty p shells aren't projected on, so their neighbours' counts and shares take in part of that weight.", "The empty d shell of Ba is projected on for the shares, and not for the counts.", "The d shell of Ba is wide enough to take in part of the neighbours' states, so its weight at the Fermi level can be too high.", "These states are calculated without spin–orbit coupling, which would split Ba 5p."], "structure": {"cell": {"a": 9.146, "c": 4.445}, "sites": [["Ba", "2c", "1/3", "2/3", 0.25], ["Mo", "6h", 0.0409, 0.1908, 0.25], ["As", "6h", 0.3639, 0.2877, 0.25]], "relaxed_in": "r²SCAN", "starting_structure": "a guess, made by putting other elements into another crystal's structure, and relaxing or resizing it with learned potentials"}, "values": {"filled_shells": {"Ba 5p": {"electrons_per_atom": 6.0, "centre_eV": -13.32, "lower_mark_eV": -13.5, "upper_mark_eV": -12.6}, "Mo 4d": {"electrons_per_atom": 5.2, "centre_eV": -2.24, "lower_mark_eV": -5.1, "upper_mark_eV": -0.5}, "As 4s": {"electrons_per_atom": 1.7, "centre_eV": -10.49, "lower_mark_eV": -11.3, "upper_mark_eV": -6.4}, "As 4p": {"electrons_per_atom": 3.9, "centre_eV": -2.44, "lower_mark_eV": -4.4, "upper_mark_eV": -0.6}}, "states_at_the_fermi_level_per_eV_per_atom": 0.61, "mean_states_per_eV_per_atom_in_ranges_from_the_fermi_level": {"−1.5 to 0 eV": 0.94, "−0.3 to 0 eV": 0.79, "0 to 0.3 eV": 0.47, "0 to 1.5 eV": 0.31}, "shares_at_the_fermi_level_percent": {"Mo 4d": 56, "As 4p": 35, "Ba 5d": 5, "As 4s": 1, "the rest": 3}, "states_at_the_fermi_level_per_eV_per_atom_of_its_element": {"Ba 5d": 0.22, "Mo 4d": 0.8, "As 4s": 0.009, "As 4p": 0.49}}, "ground_state": {"method": "r²SCAN", "program": "our DFT code", "energy_above_hull_meV_per_atom": 31, "magnetic_order": "none"}, "notes_on_the_results": {"notes": ["Within 1.5 eV of the Fermi level the density of states, per eV and atom and averaged over about 0.1 eV, is highest (1.30) at −0.80 eV. It stays above half of that from −1.98 to −0.43 eV, which reaches beyond those 1.5 eV. Unaveraged, it is under 0.002, as in a gap or a very light band, from about +0.83 to +1.08 eV."]}, "run_times": {"this_property": ["Our DFT code, r²SCAN single point with density of states, 2 runs (14 atoms, 200 k-points, 1,215-point k-mesh for the density of states): 41 to 48 s each on 16 vCPUs (Intel Xeon).", "Of these, the runs added for the analysis of the shells (methods run: r²SCAN) used 13 vCPU-minutes.", "Of these, the runs added for the analysis of the Fermi level (methods run: r²SCAN) used 11 vCPU-minutes.", "A calculation may also rest on runs that weren't added for it."]}}